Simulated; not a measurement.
{"material": "Fm-3m MgS(100) on F-43m AlSb(110)", "family": "junctions of semiconductors and insulators", "design": {"substrate": "AlSb", "film": "MgS", "fit": 1}, "method": "One abrupt interface between two stoichiometric slabs in vacuum, at 0 K, with the film strained to the substrate. Indices are on the axes of each space group's standard setting. Each crystal was relaxed beforehand in r²SCAN+rVV10 in VASP. The learned potential PET-MAD ranked its faces and endings, and with D3 chose the arrangement, and but for magnetic metals and some other magnets set the film's thinning and inner displacements and each slab's far face, which DFT holds as they are. r²SCAN+rVV10 in our DFT code (PAW, 480 eV, dipole correction) relaxed up to 6 Å on each side of the interface, and the same atoms of each slab alone, for up to three pairs of endings. The values are those of the pair with the highest work of separation less the cost of its two cuts, which is the potential's less what the bare slabs gain in DFT. Band edges are those of the unstrained bulk crystals in HSE06, plus any spin–orbit shift from r²SCAN in VASP, lined up by the atoms' potentials in each slab's middle, and followed to the interface along any field there.", "check_against_measurements": {"summary": "The valence offsets were compared with published measurements on 103 pairs, whatever face was measured, and the conduction offsets on 40, many of them derived from measured gaps. They were 0.91 and 0.93 eV off (root mean square). Half of the valence offsets were within 0.38 eV, but 19 missed by over 1 eV, and the worst by 3.9 eV. Sorted afterwards, those with a face that is said to be made neutral by a partly filled plane, or with a warning of a field, did no better than predicting no change, and those with a gap of over 6 eV were about 1.2 eV off. The work and the dipole are unchecked. About a fifth of the library was added after this comparison: most of its magnets, ordered alloys and semimetals, every crystal of over 24 atoms, and those with Pr, Nd or a noble gas.", "properties": {"valence offset": {"bar": "missed, with a mean error in a change of 0.92 eV, against a bar of 0.35 and 1.76 for predicting no change", "least_change_taken_as_resolved": "0.95 eV"}, "conduction offset": {"bar": "missed, with a mean error in a change of 0.70 eV, against a bar of 0.35 and 1.42 for predicting no change", "least_change_taken_as_resolved": "0.95 eV"}}}, "known_limit": "Our DFT code often warns that a k-mesh, which is shifted off Γ, lacks the crystal's symmetry. For 107 bulk crystals with that warning, the HSE06 gaps were within 0.1 eV of VASP's. Its effect on the slabs is untested.", "warnings": ["Nothing tests how far the two crystals would react in time, or whether this interface could be grown. Other faces, endings or oxygen contents can give very different values."], "substrate": {"formula": "AlSb", "space_group": "F-43m", "lattice_lengths_A": [6.165, 6.165, 6.165], "face": "(110)", "cells_in_the_ending": 1, "outer_planes_before_relaxing": "AlSb, AlSb at 2.2 Å", "on_the_relaxed_bare_face": "each element's outermost atom lies at a depth of 0.0 Å for Sb and 0.8 Å for Al", "hse06_gap_eV": 1.55, "r2scan_rvv10_gap_without_spin_orbit_coupling_eV": 1.45, "spin_orbit_coupling_included": true, "bare_ionisation_energy_eV": 5.07, "bare_electron_affinity_eV": 3.51}, "film": {"formula": "MgS", "space_group": "Fm-3m", "lattice_lengths_A": [5.18, 5.18, 5.18], "face": "(100)", "cells_in_the_ending": 1, "outer_planes_before_relaxing": "MgS, MgS at 2.6 Å", "on_the_relaxed_bare_face": "each element's outermost atom lies at a depth of 0.0 Å for S and 0.2 Å for Mg", "note": "The lattice lengths are the unstrained crystal's, and the bare levels the strained film's.", "hse06_gap_eV": 3.83, "r2scan_rvv10_gap_without_spin_orbit_coupling_eV": 3.46, "spin_orbit_coupling_included": false, "bare_ionisation_energy_eV": 5.99, "bare_electron_affinity_eV": 2.16}, "fit": "6 cells of MgS(100) on 3 of AlSb(110), with [011] along [1-1-2], in 80.6 Å² and 150 atoms; the film is strained by +3.1% and −2.8% in the plane and +0.1% along its normal", "values": {"valence_offset_eV": -1.57, "conduction_offset_eV": 0.71, "work_of_separation_J_per_m2": 0.25, "shortest_distance_across_A": 2.44, "interface_dipole_eV": -0.65, "alignment": "straddling (type I), with the lower conduction edge in AlSb and the higher valence edge in AlSb"}, "standard_errors": {}, "definitions": {"valence_offset_eV": "The film's valence edge less the substrate's.", "conduction_offset_eV": "The film's conduction edge less the substrate's.", "work_of_separation_J_per_m2": "The energy to part the interface into two relaxed slabs, with the film still strained.", "shortest_distance_across_A": "The shortest distance between an atom of the substrate and one of the film.", "interface_dipole_eV": "How far joining raises the film's levels against the substrate's, from where a common vacuum level puts them."}, "search": ["the learned potential PET-MAD, with D3's dispersion, relaxed 32 placings, and has a work of separation of 0.25 J/m² for this one", "AlSb ends, before relaxing and in one cell of its face, in AlSb, AlSb at 2.2 Å", "MgS ends, before relaxing and in one cell of its face, in MgS, MgS at 2.6 Å"], "other_endings": [], "bonding": "shortest distance across 2.44 Å (S–Al, the film's atom first); contacts within 1.17 times their covalent radii and 0.7 Å of both atoms' shortest: S–Al 1.2 per nm² at 2.44 Å, Mg–Sb 2.5 per nm² at 3.05–3.18 Å", "structure": {"cell_A": [[4.359, 6.165, 0.0], [-8.719, 6.165, 0.0], [0.0, 0.0, 56.0]], "symbols": "Al Sb Al Sb Al Sb Al Sb Al Sb Al Sb Al Sb Al Sb Al Sb Al Sb Al Sb Al Sb Al Sb Al Sb Al Sb Al Sb Al Sb Al Sb Al Sb Al Sb Al Sb Al Sb Al Sb Al Sb Al Sb Al Sb Al Sb Al Sb Al Sb Al Sb Al Sb Al Sb Al Sb Mg S Mg S Mg S Mg S Mg S Mg S Mg S Mg S Mg S Mg S Mg S Mg S Mg S Mg S Mg S Mg S Mg S Mg S Mg S Mg S Mg S Mg S Mg S Mg S Mg S Mg S Mg S Mg S Mg S Mg S Mg S Mg S Mg S Mg S Mg S Mg S Mg S Mg S Mg S Mg S Mg S Mg S", "substrate_atoms": 66, "positions_from_the_learned_potential_A": [[-4.37, 6.65, 8.4], [-2.18, 7.9, 7.59], [-2.18, 9.22, 9.92], [-4.36, 10.77, 10.06], [-4.36, 6.19, 12.22], [-2.18, 7.74, 12.17], [-2.18, 9.25, 14.38], [-4.36, 10.79, 14.38], [-4.36, 6.17, 16.56], [-2.18, 7.71, 16.56], [-2.18, 9.25, 18.74], [-4.36, 10.79, 18.74], [-4.36, 6.17, 20.92], [-2.18, 7.71, 20.92], [-2.18, 9.25, 23.1], [-4.36, 10.79, 23.1], [-4.38, 6.2, 25.22], [-2.2, 7.74, 25.31], [-2.25, 9.26, 27.56], [-4.43, 10.79, 27.63], [-4.37, 6.51, 28.97], [-2.19, 7.74, 29.75], [-0.01, 0.49, 8.4], [-6.54, 7.9, 7.59], [-6.54, 9.22, 9.92], [0.0, 4.61, 10.06], [-0.0, 0.02, 12.22], [-6.54, 7.74, 12.17], [-6.54, 9.25, 14.38], [0.0, 4.62, 14.38], [0.0, 0.0, 16.56], [-6.54, 7.71, 16.56], [-6.54, 9.25, 18.74], [0.0, 4.62, 18.74], [-8.72, 6.17, 20.92], [-6.54, 7.71, 20.92], [2.18, 3.08, 23.1], [0.0, 4.62, 23.1], [-4.36, 12.27, 25.36], [-6.57, 7.71, 25.27], [-6.54, 9.15, 27.53], [0.07, 4.62, 27.37], [-0.19, 0.17, 29.78], [-6.55, 7.69, 29.73], [-0.01, 6.65, 8.4], [-2.18, 1.73, 7.59], [-2.18, 3.06, 9.92], [-4.36, 4.61, 10.06], [-0.0, 6.19, 12.22], [-2.18, 1.57, 12.17], [-2.18, 3.08, 14.38], [-4.36, 4.62, 14.38], [0.0, 6.17, 16.56], [-2.18, 1.54, 16.56], [-2.18, 3.08, 18.74], [-4.36, 4.62, 18.74], [0.0, 6.17, 20.92], [-2.18, 1.54, 20.92], [-2.18, 3.08, 23.1], [-4.36, 4.62, 23.1], [-0.01, 6.21, 25.23], [-2.15, 1.52, 25.23], [-2.13, 3.12, 27.35], [-4.37, 4.53, 27.29], [0.07, 6.68, 28.99], [-2.17, 1.91, 29.65], [-4.15, 4.5, 48.22], [-2.33, 10.14, 48.41], [-2.33, 10.15, 45.8], [-1.97, 7.58, 45.72], [-4.87, 9.63, 43.16], [-2.33, 10.15, 43.16], [-2.33, 10.15, 40.57], [-7.05, 6.55, 40.57], [-4.87, 9.63, 37.98], [-2.33, 10.15, 37.98], [-2.32, 10.14, 35.34], [-4.88, 9.68, 35.34], [-4.86, 9.55, 32.81], [-2.27, 10.19, 32.77], [-1.24, 2.44, 48.22], [0.57, 8.09, 48.41], [0.58, 8.09, 45.8], [0.94, 5.52, 45.72], [-1.97, 7.58, 43.16], [0.57, 8.09, 43.16], [0.57, 8.09, 40.57], [-4.15, 4.49, 40.57], [-1.97, 7.58, 37.98], [0.57, 8.09, 37.98], [0.57, 8.08, 35.38], [-1.97, 7.57, 35.4], [-1.96, 7.63, 32.79], [0.59, 8.03, 32.85], [-7.06, 6.55, 48.22], [3.48, 6.03, 48.41], [3.48, 6.04, 45.8], [-4.87, 9.63, 45.72], [0.94, 5.52, 43.16], [3.48, 6.04, 43.16], [3.48, 6.04, 40.57], [-1.24, 2.44, 40.57], [0.94, 5.52, 37.98], [3.48, 6.04, 37.98], [3.5, 6.05, 35.53], [0.98, 5.52, 35.39], [0.86, 5.49, 32.91], [3.62, 5.84, 32.07], [-1.97, 7.58, 48.22], [-4.51, 7.06, 48.41], [-4.51, 7.06, 45.8], [-4.15, 4.49, 45.72], [-7.05, 6.55, 43.16], [-4.51, 7.06, 43.16], [-4.51, 7.06, 40.57], [-4.87, 9.63, 40.57], [-7.05, 6.55, 37.98], [-4.51, 7.06, 37.98], [-4.5, 7.07, 35.36], [-7.09, 6.54, 35.36], [-6.98, 6.58, 32.81], [-4.49, 7.04, 32.82], [0.94, 5.52, 48.22], [-1.61, 5.01, 48.41], [-1.6, 5.01, 45.8], [-1.24, 2.44, 45.72], [-4.15, 4.49, 43.16], [-1.6, 5.01, 43.16], [-1.6, 5.01, 40.57], [-1.97, 7.58, 40.57], [-4.15, 4.49, 37.98], [-1.6, 5.01, 37.98], [-1.61, 5.01, 35.33], [-4.13, 4.5, 35.44], [-4.15, 4.46, 32.97], [-1.64, 5.03, 32.72], [-4.88, 9.63, 48.22], [1.3, 2.95, 48.41], [1.3, 2.95, 45.8], [-7.05, 6.55, 45.72], [-1.24, 2.44, 43.16], [1.3, 2.95, 43.16], [1.3, 2.95, 40.57], [0.94, 5.52, 40.57], [-1.24, 2.44, 37.98], [1.3, 2.95, 37.98], [1.28, 2.94, 35.36], [-1.25, 2.39, 35.32], [-1.3, 2.53, 32.67], [1.25, 2.98, 32.82]], "relaxed_positions_A": [[-4.37, 6.65, 8.4], [-2.18, 7.9, 7.59], [-2.18, 9.22, 9.92], [-4.36, 10.77, 10.06], [-4.36, 6.19, 12.22], [-2.18, 7.74, 12.17], [-2.18, 9.25, 14.38], [-4.36, 10.79, 14.38], [-4.36, 6.17, 16.56], [-2.18, 7.71, 16.56], [-2.18, 9.25, 18.74], [-4.36, 10.79, 18.74], [-4.36, 6.17, 20.92], [-2.18, 7.71, 20.92], [-2.18, 9.25, 23.1], [-4.36, 10.79, 23.1], [-4.39, 6.19, 25.23], [-2.21, 7.74, 25.3], [-2.25, 9.25, 27.53], [-4.43, 10.8, 27.63], [-4.4, 6.5, 29.02], [-2.2, 7.76, 29.74], [-0.01, 0.49, 8.4], [-6.54, 7.9, 7.59], [-6.54, 9.22, 9.92], [0.0, 4.61, 10.06], [-0.0, 0.02, 12.22], [-6.54, 7.74, 12.17], [-6.54, 9.25, 14.38], [0.0, 4.62, 14.38], [0.0, 0.0, 16.56], [-6.54, 7.71, 16.56], [-6.54, 9.25, 18.74], [0.0, 4.62, 18.74], [-8.72, 6.17, 20.92], [-6.54, 7.71, 20.92], [2.18, 3.08, 23.1], [0.0, 4.62, 23.1], [-4.36, 12.27, 25.35], [-6.57, 7.7, 25.27], [-6.53, 9.15, 27.5], [0.06, 4.61, 27.39], [-0.16, 0.18, 29.76], [-6.55, 7.76, 29.76], [-0.01, 6.65, 8.4], [-2.18, 1.73, 7.59], [-2.18, 3.06, 9.92], [-4.36, 4.61, 10.06], [-0.0, 6.19, 12.22], [-2.18, 1.57, 12.17], [-2.18, 3.08, 14.38], [-4.36, 4.62, 14.38], [0.0, 6.17, 16.56], [-2.18, 1.54, 16.56], [-2.18, 3.08, 18.74], [-4.36, 4.62, 18.74], [0.0, 6.17, 20.92], [-2.18, 1.54, 20.92], [-2.18, 3.08, 23.1], [-4.36, 4.62, 23.1], [-0.0, 6.2, 25.24], [-2.15, 1.53, 25.24], [-2.14, 3.11, 27.35], [-4.38, 4.54, 27.32], [0.06, 6.64, 29.04], [-2.17, 1.9, 29.67], [-4.14, 4.5, 48.24], [-2.32, 10.14, 48.42], [-2.32, 10.15, 45.82], [-1.96, 7.57, 45.74], [-4.87, 9.63, 43.18], [-2.32, 10.14, 43.18], [-2.32, 10.14, 40.58], [-7.05, 6.55, 40.58], [-4.87, 9.63, 37.99], [-2.32, 10.14, 37.99], [-2.32, 10.14, 35.33], [-4.87, 9.68, 35.36], [-4.87, 9.55, 32.79], [-2.27, 10.19, 32.78], [-1.24, 2.44, 48.24], [0.58, 8.09, 48.42], [0.58, 8.09, 45.82], [0.95, 5.52, 45.74], [-1.96, 7.58, 43.18], [0.58, 8.09, 43.18], [0.58, 8.09, 40.58], [-4.14, 4.49, 40.58], [-1.96, 7.58, 37.99], [0.58, 8.09, 37.99], [0.57, 8.08, 35.39], [-1.97, 7.57, 35.42], [-1.96, 7.63, 32.78], [0.59, 8.03, 32.87], [-7.05, 6.55, 48.24], [3.49, 6.03, 48.42], [3.49, 6.04, 45.82], [-4.87, 9.63, 45.74], [0.95, 5.52, 43.18], [3.49, 6.03, 43.18], [3.49, 6.03, 40.58], [-1.23, 2.44, 40.58], [0.95, 5.52, 37.99], [3.49, 6.03, 37.99], [3.51, 6.05, 35.52], [0.99, 5.52, 35.41], [0.88, 5.49, 32.9], [3.62, 5.88, 32.08], [-1.96, 7.58, 48.24], [-4.5, 7.06, 48.42], [-4.5, 7.06, 45.82], [-4.14, 4.49, 45.74], [-7.05, 6.55, 43.18], [-4.5, 7.06, 43.18], [-4.5, 7.06, 40.58], [-4.87, 9.63, 40.58], [-7.05, 6.55, 37.99], [-4.5, 7.06, 37.99], [-4.49, 7.07, 35.37], [-7.08, 6.54, 35.38], [-6.98, 6.58, 32.8], [-4.49, 7.04, 32.83], [0.94, 5.52, 48.24], [-1.6, 5.01, 48.42], [-1.6, 5.01, 45.82], [-1.23, 2.44, 45.74], [-4.14, 4.49, 43.18], [-1.6, 5.01, 43.18], [-1.6, 5.01, 40.58], [-1.96, 7.58, 40.58], [-4.14, 4.49, 37.99], [-1.6, 5.01, 37.99], [-1.6, 5.01, 35.32], [-4.13, 4.5, 35.45], [-4.14, 4.46, 32.96], [-1.63, 5.02, 32.73], [-4.87, 9.63, 48.24], [1.31, 2.95, 48.42], [1.31, 2.95, 45.82], [-7.05, 6.55, 45.74], [-1.23, 2.44, 43.18], [1.31, 2.95, 43.18], [1.31, 2.95, 40.58], [0.95, 5.52, 40.58], [-1.23, 2.44, 37.99], [1.31, 2.95, 37.99], [1.28, 2.95, 35.36], [-1.24, 2.39, 35.35], [-1.29, 2.5, 32.67], [1.26, 2.99, 32.85]], "largest_force_eV_per_A": 0.055}, "run_times": ["structure search with the learned potential PET-MAD and D3 (150 atoms): 183 s on 16 vCPUs (AMD EPYC).", "r²SCAN+rVV10 potentials and edges of a bulk crystal in our DFT code, 2 runs (2 atoms): 3 to 8 s each on 16 vCPUs (AMD EPYC).", "HSE06 band edges of a bulk crystal in our DFT code, 2 runs (2 atoms): 4 to 15 s each on 16 vCPUs (AMD EPYC).", "r²SCAN+rVV10 relaxation of a slab in our DFT code, 3 runs (66 to 150 atoms): 53 to 231 s each on 16 vCPUs (Intel Xeon).", "r²SCAN+rVV10 single point of a slab in our DFT code, 3 runs (66 to 150 atoms): 32 to 192 s each on 16 vCPUs (AMD EPYC, Intel Xeon)."]}